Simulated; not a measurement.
{"property": "local vibrational modes of a defect", "host": "hafnon, HfSiO₄", "formula": "HfSiO4", "defect": "Al on a site of Si paired with F on a site of O", "symbol": "Al_Si–F_O", "charge": "0", "space_group_of_the_host": "I4_1/amd", "series": ["Local modes of Al on a site of Si paired with another defect, in hafnon, HfSiO₄", "Local modes of Al_Si–F_O in hafnon, HfSiO₄, by charge", "Local modes of Al_Si–F_O(0) across hosts"], "method": "Every value is calculated by DFT, and not measured, in the plane-wave PAW program VASP 6.6.1, and is in the meta-GGA r²SCAN unless it's under another method's name. The cell has 96 sites, on the lattice of r²SCAN in our DFT code, with one mean-value k-point, a cutoff of 500 eV and the PAW files Al, F_GW_new, Hf_sv_GW, O_GW_new and Si. Each run began with a rough one in PBEsol. The form and spin that it starts from were the lowest at this charge in HSE06, in a search of many sites, shapes and spins in our DFT code, on an earlier build, in which this charge is stable for some Fermi levels. That leaves out states whose carrier spreads into the host's bands. Such a search misses a lower form in about 4% of cases. r²SCAN relaxed that start, and moved each light atom (Al#1 and F#2) by ±0.02 Å along three axes. The other force constants began as the perfect supercell's in r²SCAN, with guessed springs for new bonds. Those that a local mode needs were then calculated, by further moves along it, until at least 95% of it lay along calculated moves. That analysis is by our own code. To compare methods, the screened hybrid HSE06 and the GGAs PBEsol and RPBE were each set to relax the defect in that cell, and to move it there along the highest of those modes, up to three (only the highest of a degenerate set), allowing for a small change in their shape. All keep that one lattice. Each method's own would change its values. There is no dispersion term, spin–orbit coupling, temperature or zero-point expansion of the lattice.", "lab_check": "For modes of heavier atoms, r²SCAN passed a check against 45 measured lines in semiconductors, with none in an oxide. It found no mode for one. Its harmonic values of the rest were 2.0% off on average and 9% at worst, and its changes between defects in one host were 8% off, with the right sign in 269 of the 270 that were over 3%. HSE06 was about 2% off, and PBEsol and RPBE 3 to 4% too low. Over both H and heavier atoms, 45 isotope shifts were 4.6% off. Most of the measured lines were read in abstracts, reviews and tables, and no mode in a gap of the host's bands was among them.", "known_error": "In 95 defects in oxides, nitrides and other crystals with wide gaps, a cell of about twice this size changed local modes by 0.5% on average and 2.6% at most, but for one that relaxed otherwise. A 2×2×2 k-mesh changed those of about 120 defects by 0.2% on average and 3% at most. Harder PAW files at 950 eV changed 115 defects' modes by 0.5% on average and 7% at most. Moving every atom changed three defects' by at most 0.2%. A mode near a band's edge can count as local in one cell and not in another, and one can be missed if it's weakly localised, above all in a gap, or if it lies mostly on a displaced neighbour. Under 1,000 cm⁻¹ HSE06's values, which come from its forces, are now and then rough. ", "definitions": "A local mode here lies outside the perfect crystal's phonon bands (over 1% above their top, or in a gap and 2.5% clear of them), and has at least 30% of its kinetic energy on the light atoms and their neighbours. The defect's other atoms may have modes of their own, which are given apart, and only where they were calculated and lie over 2% above the bands. The point group is that of the atoms within about 3 Å of the defect, to 0.05 Å. Modes that it makes degenerate are given as one, at their mean, since the cell's shape and its k-points can split them, and can lower the point group too. Wavenumbers are harmonic unless they're called anharmonic, and are for each element's commonest isotope. Whether a mode shows in infrared absorption or Raman scattering isn't calculated. A light atom's force constants and own wavenumbers are with every other atom held, along its three principal axes, and aren't lines of a spectrum. Its quartiles are those of the wavenumbers among which its kinetic energy along that axis is shared once all atoms move. Inside the host's bands these are rough, since they rest mostly on the perfect crystal's force constants, and are no sharp lines. A small v is a vacancy.", "structure_in_r²SCAN": {"shape": "One Al lies on a 4-fold site of Si, with 3 O at 1.70 Å and 1 F at 1.76 Å. One F lies on a 3-fold site of O, with 1 Al at 1.76 Å, 2 Hf at 2.18 to 2.43 Å and 4 O at 2.45 to 2.76 Å. Those two atoms are 1.76 Å apart.", "point_group": "Cs", "atoms_Å": {"Al#1": "0.000 0.000 0.000", "F#2": "-0.001 1.381 1.090", "O#3": "1.264 0.108 -1.131", "O#4": "-1.264 0.108 -1.131", "O#5": "0.001 -1.109 1.288", "Hf#6": "0.001 3.509 1.545", "Hf#7": "0.000 0.035 3.113", "O#8": "0.001 2.172 3.405"}, "largest_force_left_eV/Å": 0.006}, "electrons_in_r²SCAN": {"net_spin_μB": 0, "least_gap_within_one_spin_at_the_k_point_eV": 5.9, "energies_of_other_net_spins_above_it_unrelaxed_eV": {"2 μB": 5.95}}, "top_of_the_host's_phonon_bands_in_r²SCAN": "1117 cm⁻¹, from the force constants of a perfect cell of 180 sites. Those lack the long-range field of the longest longitudinal optical waves, which may lie higher, or in a gap. Without that field a gap among the optical bands can also close, and a mode in it then isn't listed.", "local_modes": [{"r²SCAN_wavenumber_cm⁻¹": 585, "degeneracy": 1, "lies": "in the gap between the host's phonon bands, from 571 to 601 cm⁻¹, but so near them that the longest longitudinal optical waves, which the cell lacks, may reach it", "shares_of_its_kinetic_energy": {"Al#1": 0.15, "O#3": 0.13, "O#4": 0.13, "O#5": 0.12, "F#2": 0.07}, "moves_for_a_longest_of_1": {"Al#1": "0.00 -0.21 0.81", "F#2": "0.00 0.67 0.13", "O#3": "-0.80 0.04 -0.59", "O#4": "0.80 0.04 -0.59", "O#5": "0.00 -0.93 -0.10", "Hf#7": "0.00 0.00 -0.06", "O#8": "0.00 0.11 -0.04"}, "changes_of_bonds_with_those_moves": {"Al#1–O#4": 0.35, "Al#1–O#3": 0.35, "Al#1–O#5": -0.22, "Al#1–F#2": 0.27, "F#2–Hf#6": -0.71, "F#2–Hf#7": 0.22, "F#2–O#8": -0.35, "F#2–O#5": 1.58}, "by_method_cm⁻¹": {"r²SCAN": 585, "HSE06": 584, "PBEsol": 567, "RPBE": 575}, "methods'_range_as_%_of_their_mean": 3.1}], "light_atoms_in_r²SCAN": [{"atom": "Al#1", "neighbours_Å": {"O#4": 1.7, "O#3": 1.7, "O#5": 1.7, "F#2": 1.76}, "principal_axes": [{"axis": "0.00 -0.26 0.96", "force_constant_eV/Å²": 48.6, "own_wavenumber_cm⁻¹": 700, "quartiles_cm⁻¹": [400, 590, 950]}, {"axis": "1.00 0.00 0.00", "force_constant_eV/Å²": 29.4, "own_wavenumber_cm⁻¹": 544, "quartiles_cm⁻¹": [350, 380, 870]}, {"axis": "0.00 0.96 0.26", "force_constant_eV/Å²": 20.4, "own_wavenumber_cm⁻¹": 454, "quartiles_cm⁻¹": [290, 330, 640]}]}, {"atom": "F#2", "neighbours_Å": {"Al#1": 1.76, "Hf#6": 2.176, "Hf#7": 2.43, "O#8": 2.447, "O#5": 2.498}, "principal_axes": [{"axis": "0.00 0.86 0.51", "force_constant_eV/Å²": 23.1, "own_wavenumber_cm⁻¹": 575, "quartiles_cm⁻¹": [380, 640, 660]}, {"axis": "0.01 0.51 -0.86", "force_constant_eV/Å²": 6.21, "own_wavenumber_cm⁻¹": 298, "quartiles_cm⁻¹": [220, 270, 310]}, {"axis": "1.00 -0.01 0.01", "force_constant_eV/Å²": 2.83, "own_wavenumber_cm⁻¹": 201, "quartiles_cm⁻¹": [160, 160, 210]}]}], "bonds_by_method_Å": {"mean from Al#1 to O#4, O#3 and O#5": {"r²SCAN": 1.7, "HSE06": 1.701, "PBEsol": 1.705, "RPBE": 1.7}, "F#2–Al#1": {"r²SCAN": 1.76, "HSE06": 1.762, "PBEsol": 1.769, "RPBE": 1.765}}, "host_crystal": {"primitive_cell_Å": ["3.2906 3.2906 2.9854", "-3.2906 -3.2906 2.9854", "3.2906 -3.2906 -2.9854"], "supercell_matrices": {"96 sites": [[-2, 0, 0], [0, 0, -2], [-2, -2, -2]]}}, "run_times": ["r²SCAN relaxation, force constants and local modes, in VASP, in the small cell (96 atoms): 11,234 s on 16 vCPUs (Intel Xeon).", "HSE06 relaxation and displacements, in VASP, in the small cell (96 atoms): 2,261 s on 32 vCPUs (AMD EPYC).", "PBEsol relaxation and displacements, in VASP, in the small cell (96 atoms): 1,065 s on 16 vCPUs (AMD EPYC).", "RPBE relaxation and displacements, in VASP, in the small cell (96 atoms): 465 s on 16 vCPUs (AMD EPYC).", "r²SCAN single point at another spin, in VASP, in the small cell, begun again by direct minimisation as density mixing had failed (96 atoms): 2,380 s on 16 vCPUs (Intel Xeon)."]}